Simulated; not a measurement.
{"material": "epitaxial HfO₂ on Si(001), with 6 added O atoms", "what": "A dielectric film's permittivity, and the inverse capacitance of its ideal interface, calculated in r²SCAN+rVV10", "check_against_measurements": "Neither the interface capacitance nor the permittivity was checked against measurements on such a channel. On six capacitors the same method's interface capacitance failed its check, doing worse than guessing. So it is only this model interface's, and shouldn't be taken for a real device's.", "starting_cell": "A slab has 21 Å of the channel, at r²SCAN's lattice from VASP, under 15 Å of the insulator, in a cell of 59 Å² with vacuum on both sides. Hydrogen closes the channel's back, and one of its deep planes is held. The film's crystal is of the P2₁/c type, strained in the plane by +5.2% and +3.3%. The film is neutral, with half a layer of O on each face. Four more O atoms at the interface take just the electrons of the channel's cut bonds, and two and six were tried too. The learned potential PET-MAD annealed each such interface from 1800 K at 24 random shifts, and its lowest went on to r²SCAN. r²SCAN in our DFT code (PAW, 500 eV) relaxed 9 slabs, to 0.04 eV/Å. Of those, 4 had under 0.3 eV of gap on the k-mesh, and so were put aside. The lowest sound one with each amount of oxygen is kept. This one is 0.4 eV above the lowest that was kept, in r²SCAN, with oxygen priced where Si and quartz coexist. The runs that made it aren't among those below.", "relaxation": "r²SCAN+rVV10 in our DFT code relaxed that cell again, to 0.01 eV/Å, on r²SCAN's lattice, at which it leaves the channel in slight tension (about 0.6% in Ge), with no spin and with only its lowest 3 Å held. No atom moved more than 0.21 Å. It wasn't searched for unstable modes.", "warnings": ["The channel is only about 2 to 3 nm thick, so it is a quantum well and not a wafer's inversion layer. The inverse capacitance includes the carriers' depth in it, and so depends on its thickness, on their sign and density, and on whether the interface holds them. In many such cells they spread through the whole well.", "The k-mesh is too coarse to resolve the subbands away from Γ, or any other valleys, and there is no spin–orbit coupling. Neither effect was tested."], "definitions": "The permittivity is along the film's normal. For a film of thickness t, 1/C per area is t/(ε ε₀) plus this one interface's inverse capacitance, and a capacitor's other interface adds its own. t counts from an arbitrary plane between the two sides, at the height 28.26 Å in the structure below, and each Å by which that plane is moved into the film adds 11.29/ε m²/F. A negative value only means that the film acts thinner than t. The added oxide thickness is the same quantity in Å of SiO₂. The channel's quantum capacitance is left out, and is a further term in series, which can be far larger.", "with_relaxed_ions": {"method": "r²SCAN+rVV10, on 4×4 k-points with 0.026 eV of Fermi–Dirac smearing. A charged sheet over the film draws in 3×10¹² holes per cm², and the values come from a straight line through the potential's change in the film. The ions relax in its field, at 0 K, with the film free along its normal and in shear but clamped in its plane. Constant forces cancel those that the first relaxation left. Electrons were tried first, with frozen ions, and gave no value.", "program": "Our DFT code (PAW, 500 eV)", "known_error": "The inverse capacitance depends on the model by several m²/F. Two of CaF₂ on Si(111), with 20 and 30 Å of Si, differ by 3.2. Four of SiO₂ on Si(001), with different bonding, were nearly 5 apart in a trial, which missed our bar of 2.9. The permittivity's error is unknown here. In thicker, unstrained crystalline films on metals it was a median of 4% from measurements, but four of five above 30 were 18 to 110% too high.", "warnings": ["Some of these results are doubtful; see the notes after them."], "why_null": "The film is too thin or uneven for one permittivity, which varies by 5% in its middle. Only 11% of the carriers are at Γ, where the channel has its band edge, so many probably lie in states of the interface.", "errors_from_the_lines_bend_and_any_leak_alone": {"permittivity": 0.9, "inverse_capacitance_m2_per_F": 0.2}, "static_permittivity": null, "inverse_interface_capacitance_m2_per_F": null, "added_oxide_thickness_A": null, "notes_on_the_results": {"warnings": ["The gate stack's results may be inaccurate because the permittivity varies by 4.7% near the middle of the film. Use a thicker film of one material."]}}, "with_frozen_ions": {"method": "r²SCAN+rVV10, on 4×4 k-points with 0.026 eV of Fermi–Dirac smearing. A charged sheet over the film draws in 3×10¹² holes per cm², and the values come from a straight line through the potential's change in the film. The ions are frozen. Electrons were tried first, with frozen ions, and gave no value.", "program": "Our DFT code (PAW, 500 eV)", "known_error": "The inverse capacitance depends on the model by several m²/F. Two of CaF₂ on Si(111), with 20 and 30 Å of Si, differ by 3.2. Four of SiO₂ on Si(001), with different bonding, were nearly 5 apart in a trial, which missed our bar of 2.9. The permittivity's error is unknown here. In thicker, unstrained crystalline films on metals it was 5% too high on average.", "warnings": ["Some of these results are doubtful; see the notes after them."], "why_null": "Only 12% of the carriers are at Γ, where the channel has its band edge, so many probably lie in states of the interface.", "errors_from_the_lines_bend_and_any_leak_alone": {"permittivity": 0.05, "inverse_capacitance_m2_per_F": 0.2}, "electronic_permittivity": 4.52, "inverse_interface_capacitance_m2_per_F": null, "added_oxide_thickness_A": null, "notes_on_the_results": {"warnings": ["The gate stack's results may be inaccurate because the permittivity varies by 1.1% near the middle of the film. Use a thicker film of one material."]}}, "structure": {"about": "As relaxed above.", "cell_in_the_plane_A": [[7.693, 0.0], [0.0, 7.693]], "symbols": "Si Si Si Si Si Si Si Si Si Si Si Si Si Si Si Si Si Si Si Si Si Si Si Si Si Si Si Si Si Si Si Si Si Si Si Si Si Si Si Si Si Si Si Si Si Si Si Si Si Si Si Si Si Si Si Si Si Si Si Si Si Si Si Si H H H H H H H H O O O O Hf Hf Hf Hf O O O O O O O O Hf Hf Hf Hf O O O O O O O O Hf Hf Hf Hf O O O O O O O O Hf Hf Hf Hf O O O O O O O O Hf Hf Hf Hf O O O O O O O O Hf Hf Hf Hf O O O O O O O O O O", "positions_A": "0.12 3.12 28.50; 0.11 6.61 28.02; 4.68 6.06 28.00; 4.02 1.32 28.00; 0.37 4.98 26.38; 0.23 1.85 26.58; 4.29 4.87 26.09; 4.17 2.53 26.10; 2.25 5.57 25.10; 2.14 1.93 25.09; 6.25 5.55 24.97; 6.15 1.91 25.01; 2.20 3.75 23.60; 2.27 7.59 23.84; 6.11 7.58 23.76; 6.19 3.72 23.53; 0.37 3.73 22.17; 0.36 7.58 22.41; 4.17 7.59 22.41; 4.18 3.71 22.30; 0.35 5.71 20.95; 0.37 1.75 20.94; 4.18 5.68 21.01; 4.19 1.78 20.98; 2.28 5.68 19.61; 2.29 1.78 19.59; 6.10 5.68 19.63; 6.12 1.78 19.62; 2.28 3.73 18.27; 2.29 7.57 18.22; 6.11 7.58 18.23; 6.12 3.73 18.29; 0.35 3.73 16.92; 0.35 7.58 16.89; 4.20 7.58 16.86; 4.20 3.73 16.91; 0.35 5.65 15.54; 0.35 1.82 15.55; 4.20 5.64 15.53; 4.20 1.82 15.53; 2.27 5.65 14.18; 2.27 1.82 14.18; 6.12 5.65 14.18; 6.12 1.82 14.18; 2.27 3.73 12.82; 2.27 7.58 12.83; 6.12 7.58 12.83; 6.12 3.73 12.82; 0.35 3.73 11.46; 0.35 7.58 11.47; 4.20 7.58 11.47; 4.20 3.73 11.46; 0.35 5.66 10.11; 0.35 1.81 10.11; 4.20 5.66 10.11; 4.20 1.81 10.11; 2.28 5.66 8.75; 2.28 1.81 8.75; 6.12 5.66 8.75; 6.12 1.81 8.75; 2.27 3.73 7.41; 2.27 7.58 7.41; 6.12 7.58 7.41; 6.12 3.73 7.41; 1.15 3.73 6.50; 3.40 3.73 6.50; 1.15 7.58 6.50; 3.40 7.58 6.50; 4.99 7.58 6.50; 7.25 7.58 6.50; 4.99 3.73 6.50; 7.25 3.73 6.50; 4.75 7.55 43.41; 3.30 2.25 43.41; 0.90 3.70 43.41; 7.15 6.10 43.41; 3.18 0.60 42.40; 6.40 -0.03 42.40; 7.03 4.44 42.40; 2.56 3.82 42.40; 6.75 2.02 41.69; 4.98 4.09 41.69; 2.91 5.86 41.69; 1.14 0.25 41.69; 4.72 0.45 40.99; 6.55 6.13 40.99; 2.71 2.28 40.99; 0.87 4.29 40.99; 5.00 2.45 40.29; 4.55 5.85 40.29; 1.15 6.30 40.29; 0.70 2.00 40.29; 6.70 2.89 39.29; 2.86 6.73 39.29; 4.11 4.14 39.29; 0.26 0.30 39.29; 5.35 6.71 38.57; 4.14 1.65 38.58; 1.51 2.86 38.57; 0.29 5.49 38.57; 3.65 -0.08 37.58; 7.49 3.76 37.58; 3.24 3.35 37.58; 7.08 7.20 37.58; 5.50 3.55 36.76; 3.46 5.35 36.76; 1.66 7.39 36.78; 7.30 1.50 36.76; 5.31 7.55 36.23; 1.46 3.70 36.25; 3.30 1.69 36.23; 7.14 5.54 36.23; 5.52 1.86 35.41; 5.14 5.32 35.42; 1.69 5.70 35.45; 1.30 1.48 35.44; 4.66 3.60 34.41; 3.40 6.19 34.40; 7.25 2.35 34.41; 0.84 7.43 34.44; 5.93 6.16 33.71; 4.71 1.07 33.71; 2.08 2.33 33.75; 0.85 4.91 33.74; 4.15 7.01 32.70; 0.38 3.18 32.72; 3.81 2.83 32.70; 7.69 6.64 32.76; 5.96 3.02 31.79; 4.04 4.82 31.82; 2.18 6.81 31.78; 0.18 0.92 32.02; 5.87 6.97 31.37; 2.06 3.15 31.43; 3.83 1.11 31.42; 0.03 4.99 31.39; 6.11 1.27 30.72; 5.79 4.93 30.55; 2.16 5.08 30.42; 1.83 0.89 30.51; 4.00 7.44 27.53; 5.27 1.38 29.03; 0.07 0.33 27.27; 1.09 6.79 29.44; 6.22 6.36 28.71; 6.41 3.80 29.09; 2.67 1.50 28.88; 0.16 1.90 29.77; 3.99 5.53 29.43; 1.39 4.05 28.99"}, "run_times": ["r²SCAN+rVV10 relaxation of the stack in our DFT code (150 atoms): 487 s on 32 vCPUs (AMD EPYC).", "r²SCAN+rVV10 gating of the stack in our DFT code, with no result: 467 s on 32 vCPUs (AMD EPYC).", "r²SCAN+rVV10 gating of the stack with frozen ions in our DFT code (150 atoms): 497 s on 32 vCPUs (AMD EPYC).", "r²SCAN+rVV10 gating of the stack with relaxed ions in our DFT code (150 atoms): 2,094 s on 60 vCPUs (Intel Xeon)."]}